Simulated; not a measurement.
{"subject": "Segregation of Al to the Σ13 (320)[001] symmetric tilt boundary of Cu (fcc)", "series": ["Guests at the Σ13 (320)[001] symmetric tilt boundary of Cu (fcc), in which the guest changes", "Al at the grain boundaries of Cu (fcc), in which the boundary changes", "Al at the Σ13 (320)[001] symmetric tilt boundary of fcc metals, in which the host changes"], "method": "Plane-wave PAW r²SCAN, at a cutoff of 450 eV, with no spin–orbit coupling, zero-point energy or entropy. The periodic cell has 150 sites and one guest for every 0.69 nm² of the boundary, 8.4 Å from its images. Its size is fixed, and its second boundary, whose atoms are held, is 12.6 Å away. The learned potential PET-MAD proposed forms at the boundary from 23 starts. r²SCAN relaxed 7 of those forms, mostly the likeliest to be lowest. The perfect crystal, in a cell of 108 sites, was searched likewise. The starts had the guest both on sites and in holes, and an atom that it replaces goes to the perfect crystal. A guest beside a vacancy wasn't tried, and a large one may lie lower there. Relaxations ran to 0.015 eV/Å, looser than the program's default, on 6 k-points with a Gaussian smearing of 0.25 eV. Each energy is a single point on 35 k-points, at a smearing of 0.15 eV, with a search for lower electronic states, extrapolated to no smearing. In those the program solves a few k-points and interpolates to the rest, which isn't its default, and the search's trials take a coarser mesh. The other cells' meshes are about as dense. The other methods are such single points on r²SCAN's lowest structures, scaled to their own volume of Cu: PBEsol (360 eV, lengths × 0.9964) and RPBE (360 eV, lengths × 1.0269). Neighbours are an element's atoms up to 1.25 times as far as its nearest. A segregation energy is a form's energy less that of the guest's lowest form in the perfect crystal, so a negative one means that the boundary binds it. Whether the guest would dissolve or precipitate isn't tested.", "known_errors": "In our tests on 14 cases in metals, twice the area moved the lowest segregation energy by 0.04 eV on average (6% of the mean size, and at most 0.20 eV), and the change in the work of separation by 0.05 eV on average (5% of the mean size, and at most 0.39 eV). Harder searches on other potentials found a form over 0.05 eV lower, in the bulk or at the boundary, in none of 40 random cases, and on the faces in 1 of 40.", "lab_check": "This sort missed its lab check, of segregation energies in metals. Differences between guests' enthalpies in one metal were off by 0.43 eV, or 139% of their measured size. The median of three of our higher-energy boundaries stood for a polycrystal. Ours is the lowest site's energy at 0 K, while a measurement is made hot, and averages over many sites.", "clean_boundary": {"method": "r²SCAN", "crystal": "fcc", "sigma": 13, "disorientation_deg": 22.62, "energy_J_m2": 0.842, "excess_volume_A": 0.23, "work_of_separation_J_m2": 3.01, "roomiest_hole_radius_A": 1.97, "roomiest_hole_radius_in_the_bulk_A": 1.79, "repeat_in_coincidence_cells": 1, "found_by": "A search of 3,648 trials on interatomic potentials, ranked by the learned PET-MAD, varied the grains' slide, the boundary's number of atoms and its repeat, at the crystal's composition. r²SCAN relaxed the lowest candidates, and this is the lowest of those that ended soundly, or the simplest that ties with it. Another form lies within 3% of its energy."}, "in_the_perfect_crystal": [{"form": "in place of Cu", "r²SCAN": {"site_without_the_guest": {"neighbours": "12 Cu at a mean 2.53 Å", "Voronoi_volume_A3": 11.4}, "guest_to_neighbours_A": {"Cu": [2.54, 2.54, 2.54, 2.54, 2.54, 2.54, 2.54, 2.54, 2.54, 2.54, 2.55, 2.55]}, "guest_Voronoi_volume_A3": 11.7, "largest_move_of_the_host_A": 0.02, "guest_Bader_charge_e": 1.75}}], "at_the_boundary": [{"form": "in place of Cu, on the plane (the roomiest site)", "such_places_per_nm2": 4.34, "r²SCAN": {"site_without_the_guest": {"neighbours": "13 Cu at a mean 2.68 Å", "Voronoi_volume_A3": 13.4}, "guest_to_neighbours_A": {"Cu": [2.66, 2.66, 2.66, 2.66, 2.68, 2.68, 2.68, 2.69, 2.69, 2.69, 2.69, 2.77, 2.77]}, "guest_Voronoi_volume_A3": 13.6, "largest_move_of_the_host_A": 0.03, "guest_Bader_charge_e": 1.37, "segregation_energy_eV": -0.21}}, {"form": "in place of Cu, 1.3 Å from the plane", "such_places_per_nm2": 8.68, "r²SCAN": {"site_without_the_guest": {"neighbours": "12 Cu at a mean 2.56 Å", "Voronoi_volume_A3": 11.8}, "guest_to_neighbours_A": {"Cu": [2.48, 2.51, 2.51, 2.53, 2.53, 2.55, 2.55, 2.62, 2.63, 2.63, 2.66, 2.66]}, "guest_Voronoi_volume_A3": 12.0, "largest_move_of_the_host_A": 0.04, "guest_Bader_charge_e": 1.66, "segregation_energy_eV": -0.05}}, {"form": "in place of Cu, 1.7 Å from the plane", "such_places_per_nm2": 8.68, "r²SCAN": {"site_without_the_guest": {"neighbours": "11 Cu at a mean 2.56 Å", "Voronoi_volume_A3": 12.5}, "guest_to_neighbours_A": {"Cu": [2.42, 2.42, 2.48, 2.54, 2.54, 2.63, 2.64, 2.64, 2.69, 2.74, 2.74]}, "guest_Voronoi_volume_A3": 12.9, "largest_move_of_the_host_A": 0.06, "guest_Bader_charge_e": 1.63, "segregation_energy_eV": -0.03}}, {"form": "in place of Cu, 2.7 Å from the plane", "such_places_per_nm2": 8.68, "r²SCAN": {"site_without_the_guest": {"neighbours": "12 Cu at a mean 2.55 Å", "Voronoi_volume_A3": 11.8}, "guest_to_neighbours_A": {"Cu": [2.5, 2.5, 2.52, 2.52, 2.53, 2.54, 2.59, 2.59, 2.61, 2.61, 2.64, 2.74]}, "guest_Voronoi_volume_A3": 12.0, "largest_move_of_the_host_A": 0.06, "guest_Bader_charge_e": 1.68, "segregation_energy_eV": -0.02}}, {"form": "in place of Cu, 2.5 Å from the plane", "such_places_per_nm2": 8.68, "r²SCAN": {"site_without_the_guest": {"neighbours": "12 Cu at a mean 2.52 Å", "Voronoi_volume_A3": 11.3}, "guest_to_neighbours_A": {"Cu": [2.47, 2.47, 2.49, 2.49, 2.49, 2.5, 2.53, 2.56, 2.56, 2.63, 2.63, 2.63]}, "guest_Voronoi_volume_A3": 11.5, "largest_move_of_the_host_A": 0.03, "guest_Bader_charge_e": 1.8, "segregation_energy_eV": 0.02}}, {"form": "in place of Cu, on the plane", "such_places_per_nm2": 4.34, "r²SCAN": {"site_without_the_guest": {"neighbours": "11 Cu at a mean 2.51 Å", "Voronoi_volume_A3": 11.8}, "guest_to_neighbours_A": {"Cu": [2.49, 2.49, 2.52, 2.52, 2.52, 2.52, 2.52, 2.52, 2.52, 2.52, 2.69]}, "guest_Voronoi_volume_A3": 12.1, "largest_move_of_the_host_A": 0.04, "guest_Bader_charge_e": 1.77, "segregation_energy_eV": 0.04}}, {"form": "in place of Cu, 1.1 Å from the plane (the tightest site)", "such_places_per_nm2": 8.68, "r²SCAN": {"site_without_the_guest": {"neighbours": "10 Cu at a mean 2.46 Å", "Voronoi_volume_A3": 11.3}, "guest_to_neighbours_A": {"Cu": [2.29, 2.39, 2.44, 2.44, 2.47, 2.47, 2.53, 2.53, 2.57, 2.64]}, "guest_Voronoi_volume_A3": 11.7, "largest_move_of_the_host_A": 0.07, "guest_Bader_charge_e": 1.77, "segregation_energy_eV": 0.11}}], "lowest_form": {"segregation_energy_eV": {"r²SCAN": -0.21, "PBEsol": -0.24, "RPBE": -0.12}, "agreement": "The methods agree on the sign. In r²SCAN, PBEsol and RPBE the boundary binds the guest. They span 0.12 eV, or 50% of the largest."}, "cohesion": {"method": "The cell is parted at the weakest cut that was found for the clean boundary (others may be as weak) by 13 Å of vacuum, with a dipole correction, and relaxed. The change in the work of separation is the guest's energy on the faces less that in its lowest form at the boundary (Rice and Wang's measure), so a positive one strengthens it and a negative one embrittles it. This is ideal brittle parting, with no plasticity, and it matters only as far as the guest gathers there. r²SCAN relaxed 6 of the potential's forms on the faces.", "lab_check": "This sort passed its lab check, of the sign of a guest's effect on cohesion in metals. Most of those measurements are loose, and the size of the change is unchecked.", "with_the_guest_in_its_lowest_form_on_or_just_under_either_face": {"form": "in place of Cu, 0.7 Å beneath the outermost plane of a face, though open to the vacuum", "r²SCAN": {"site_without_the_guest": {"neighbours": "9 Cu at a mean 2.51 Å"}, "guest_to_neighbours_A": {"Cu": [2.5, 2.5, 2.52, 2.53, 2.53, 2.57, 2.61, 2.61, 2.62]}, "largest_move_of_the_host_A": 0.04, "guest_Bader_charge_e": 1.43, "change_in_work_function_eV": 0.0, "segregation_energy_eV": -0.07}, "change_in_work_of_separation_eV_per_guest": {"r²SCAN": 0.13, "PBEsol": 0.14, "RPBE": 0.16}, "at_this_coverage": {"r²SCAN": {"J_m2": 0.03, "percent_of_the_clean_work": 1.0}}, "agreement": "The methods agree on the sign. In r²SCAN, PBEsol and RPBE it raises the work of separation of the boundary. They span 0.03 eV, or 19% of the largest."}, "with_the_guest_left_where_that_cut_finds_it": {"form": "in place of Cu, 0.3 Å beneath the outermost plane of a face, though open to the vacuum", "r²SCAN": {"site_without_the_guest": {"neighbours": "7 Cu at a mean 2.48 Å"}, "guest_to_neighbours_A": {"Cu": [2.5, 2.5, 2.5, 2.51, 2.52, 2.52, 2.55]}, "largest_move_of_the_host_A": 0.03, "guest_Bader_charge_e": 1.29, "change_in_work_function_eV": -0.03, "segregation_energy_eV": -0.06}, "change_in_work_of_separation_eV_per_guest": {"r²SCAN": 0.14, "PBEsol": 0.14, "RPBE": 0.24}, "at_this_coverage": {"r²SCAN": {"J_m2": 0.03, "percent_of_the_clean_work": 1.1}}, "agreement": "The methods agree on the sign. In r²SCAN, PBEsol and RPBE it raises the work of this parting, which isn't the easiest. They span 0.10 eV, or 42% of the largest."}}, "structure": {"about": "The lowest form at the boundary, relaxed in r²SCAN, in Å, from the guest outwards. The boundary is normal to z.", "cell": [[5.363, 6.446, 0.0], [-5.363, 6.446, 0.0], [0.0, 0.0, 25.242]], "atoms": "Al 0.00 0.00 0.00; Cu 1.80 1.49 1.28; Cu -1.80 1.49 -1.28; Cu -1.80 1.49 1.28; Cu 1.80 1.49 -1.28; Cu 0.00 2.68 0.00; Cu 0.00 -2.43 1.14; Cu 0.00 -2.43 -1.14; Cu -1.80 -0.94 1.76; Cu 1.80 -0.94 -1.76; Cu -1.80 -0.94 -1.76; Cu 1.80 -0.94 1.76; Cu 0.00 0.49 2.73; Cu 0.00 0.49 -2.73; Cu 3.58 -0.01 0.00; Cu -3.58 -0.01 0.00; Cu 0.00 2.99 2.46; Cu 0.00 2.99 -2.46; Cu 0.00 -1.94 3.45; Cu 0.00 -1.94 -3.45; Cu 1.78 -3.77 0.00; Cu -1.78 -3.77 0.00; Cu 3.58 0.49 2.73; Cu -3.58 0.49 -2.73; Cu -3.58 0.49 2.73; Cu 3.58 0.49 -2.73; Cu 1.79 4.01 1.13; Cu -1.79 4.01 -1.14; Cu 1.79 4.01 -1.13; Cu -1.79 4.01 1.13; Cu 1.79 -3.46 2.46; Cu -1.79 -3.46 -2.46; Cu -1.79 -3.46 2.46; Cu 1.79 -3.46 -2.46; Cu 1.79 1.98 3.82; Cu -1.79 1.98 3.82; Cu -1.79 1.98 -3.82; Cu 1.79 1.98 -3.82; Cu -1.79 -0.47 4.29; Cu 1.79 -0.47 4.29; Cu -1.79 -0.47 -4.29; Cu 1.79 -0.47 -4.29; Cu 0.00 -4.96 1.27; Cu 0.00 -4.96 -1.27; Cu -3.58 -1.94 3.44; Cu -3.58 -1.94 -3.44; Cu 3.58 -1.94 -3.44; Cu 3.58 -1.94 3.44; Cu 0.00 1.00 5.27; Cu 0.00 1.00 -5.27; Cu 0.00 5.51 1.73; Cu 0.00 5.51 -1.73; Cu 0.00 -4.47 3.82; Cu 0.00 -4.47 -3.82; Cu 1.79 -2.95 4.89; Cu 1.79 -2.95 -4.89; Cu -1.79 -2.95 4.89; Cu -1.79 -2.95 -4.89; Cu 0.00 3.49 4.89; Cu 0.00 3.49 -4.89; Cu 0.00 -1.46 5.86; Cu 0.00 -1.46 -5.87; Cu 3.58 1.00 5.27; Cu -3.58 1.00 5.27; Cu -3.58 1.00 -5.27; Cu 3.58 1.00 -5.27; Cu 1.79 0.01 6.77; Cu -1.79 0.01 6.77; Cu 1.79 0.01 -6.77; Cu -1.79 0.01 -6.77; Cu -3.58 -1.46 5.86; Cu 3.58 -1.46 5.86; Cu 3.58 -1.46 -5.86; Cu -3.58 -1.46 -5.86; Cu -1.79 2.50 6.32; Cu 1.79 2.50 6.32; Cu -1.79 2.50 -6.32; Cu 1.79 2.50 -6.32; Cu 0.00 5.97 4.29; Cu 0.00 5.97 -4.29; Cu 0.00 -3.94 6.31; Cu 0.00 -3.94 -6.32; Cu 0.00 1.51 7.74; Cu 0.00 1.51 -7.74; Cu -1.79 -2.44 7.36; Cu 1.79 -2.44 7.36; Cu 1.79 -2.44 -7.37; Cu -1.79 -2.44 -7.37; Cu 0.00 4.00 7.36; Cu 0.00 4.00 -7.37; Cu 0.00 -0.98 8.34; Cu 0.00 -0.98 -8.34; Cu 3.58 1.51 7.74; Cu -3.58 1.51 7.74; Cu -3.58 1.51 -7.74; Cu 3.58 1.51 -7.74; Cu 3.58 -0.98 8.34; Cu -3.58 -0.98 8.34; Cu 3.58 -0.98 -8.34; Cu -3.58 -0.98 -8.34; Cu 0.00 -6.43 6.77; Cu 0.00 -6.43 -6.77; Cu 1.79 0.49 9.18; Cu -1.79 0.49 9.18; Cu -1.79 0.49 -9.18; Cu 1.79 0.49 -9.18; Cu 0.00 -3.43 8.81; Cu 0.00 -3.43 -8.81; Cu 1.79 3.02 8.81; Cu -1.79 3.02 8.81; Cu -1.79 3.02 -8.81; Cu 1.79 3.02 -8.81; Cu 1.79 -1.93 9.91; Cu -1.79 -1.93 9.91; Cu -1.79 -1.93 -9.91; Cu 1.79 -1.93 -9.91; Cu 0.00 2.02 10.17; Cu 0.00 2.02 -10.17; Cu 0.00 4.51 9.91; Cu 0.00 4.51 -9.91; Cu 0.00 -0.50 10.88; Cu 0.00 -0.50 -10.89; Cu 0.00 -5.95 9.18; Cu 0.00 -5.95 -9.18; Cu 3.58 2.02 10.17; Cu -3.58 2.02 10.17; Cu -3.58 2.02 -10.17; Cu 3.58 2.02 -10.17; Cu 3.58 -0.50 10.88; Cu -3.58 -0.50 10.88; Cu 3.58 -0.50 -10.89; Cu -3.58 -0.50 -10.89; Cu -1.79 0.99 11.49; Cu 1.79 0.99 11.49; Cu -1.79 0.99 -11.49; Cu 1.79 0.99 -11.49; Cu 0.00 -2.93 11.35; Cu 0.00 -2.93 -11.35; Cu 1.79 3.52 11.35; Cu -1.79 3.52 11.35; Cu 1.79 3.52 -11.35; Cu -1.79 3.52 -11.35; Cu 0.00 -5.45 11.49; Cu 0.00 -5.45 -11.49; Cu -1.79 -1.43 12.62; Cu 1.79 -1.43 12.62; Cu 0.00 2.34 12.62; Cu 1.79 -4.11 12.62; Cu -1.79 -4.11 12.62; Cu 0.00 5.01 12.62"}, "run_times": ["relaxations with the learned potential PET-MAD, which propose the guest's sites, 3 runs (108 to 150 atoms): 103 to 349 s each on 16 vCPUs (AMD EPYC, Intel Xeon).", "r²SCAN relaxation, 4 runs (108 to 109 atoms): 95 to 259 s each on 8 vCPUs (AMD EPYC).", "r²SCAN single point, with a search for lower electronic states, in the DFT code, 10 runs (108 to 150 atoms): 354 to 1,244 s each on 16 vCPUs (AMD EPYC, Intel Xeon).", "r²SCAN single point, with a search for lower electronic states, in the DFT code, 3 runs (108 to 150 atoms): 31 to 64 s each on one H200.", "PBEsol stresses of the perfect crystal, for its lattice, in the DFT code (1 atoms): 4 s on 16 vCPUs (AMD EPYC).", "PBEsol single point, with a search for lower electronic states, in the DFT code, 2 runs (108 atoms): 319 to 424 s each on 8 vCPUs (AMD EPYC).", "RPBE stresses of the perfect crystal, for its lattice, in the DFT code (1 atoms): 5 s on 16 vCPUs (AMD EPYC).", "RPBE single point, with a search for lower electronic states, in the DFT code, 2 runs (108 atoms): 466 to 614 s each on 8 vCPUs (AMD EPYC).", "r²SCAN relaxation, 12 runs (150 atoms): 132 to 313 s each on 16 vCPUs (AMD EPYC, Intel Xeon).", "PBEsol single point, with a search for lower electronic states, in the DFT code, 5 runs (150 atoms): 21 to 34 s each on one H200.", "RPBE single point, with a search for lower electronic states, in the DFT code, 5 runs (150 atoms): 21 to 28 s each on one H200.", "r²SCAN relaxation, 5 runs (150 to 151 atoms): 12 to 16 s each on one H200."]}